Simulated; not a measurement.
{"material": "Pnma GeS(100) on P4₂/mnm MgF₂(101)", "family": "junctions of semiconductors and insulators", "design": {"substrate": "MgF2", "film": "GeS", "fit": 1}, "method": "One abrupt interface between two stoichiometric slabs in vacuum, at 0 K, with the film strained to the substrate. Indices are on the axes of each space group's standard setting. Each crystal was relaxed beforehand in r²SCAN+rVV10 in VASP. The learned potential PET-MAD ranked its faces and endings, and with D3 chose the arrangement, and but for magnetic metals and some other magnets set the film's thinning and inner displacements and each slab's far face, which DFT holds as they are. r²SCAN+rVV10 in our DFT code (PAW, 480 eV, dipole correction) relaxed up to 6 Å on each side of the interface, and the same atoms of each slab alone, for up to three pairs of endings. The values are those of the pair with the highest work of separation less the cost of its two cuts, which is the potential's less what the bare slabs gain in DFT. Band edges are those of the unstrained bulk crystals in HSE06, plus any spin–orbit shift from r²SCAN in VASP, lined up by the atoms' potentials in each slab's middle, and followed to the interface along any field there.", "check_against_measurements": {"summary": "The valence offsets were compared with published measurements on 103 pairs, whatever face was measured, and the conduction offsets on 40, many of them derived from measured gaps. They were 0.91 and 0.93 eV off (root mean square). Half of the valence offsets were within 0.38 eV, but 19 missed by over 1 eV, and the worst by 3.9 eV. Sorted afterwards, those with a face that is said to be made neutral by a partly filled plane, or with a warning of a field, did no better than predicting no change, and those with a gap of over 6 eV were about 1.2 eV off. The work and the dipole are unchecked. About a fifth of the library was added after this comparison: most of its magnets, ordered alloys and semimetals, every crystal of over 24 atoms, and those with Pr, Nd or a noble gas.", "properties": {"valence offset": {"bar": "missed, with a mean error in a change of 0.92 eV, against a bar of 0.35 and 1.76 for predicting no change", "least_change_taken_as_resolved": "0.95 eV"}, "conduction offset": {"bar": "missed, with a mean error in a change of 0.70 eV, against a bar of 0.35 and 1.42 for predicting no change", "least_change_taken_as_resolved": "0.95 eV"}}}, "warnings": ["Nothing tests how far the two crystals would react in time, or whether this interface could be grown. Other faces, endings or oxygen contents can give very different values."], "substrate": {"formula": "MgF2", "space_group": "P4_2/mnm", "lattice_lengths_A": [4.586, 4.586, 3.027], "face": "(101)", "cells_in_the_ending": 1, "outer_planes_before_relaxing": "F₂, Mg₂ at 0.8 Å, F₂ at 1.5 Å, F₂ at 2.5 Å", "on_the_relaxed_bare_face": "each element's outermost atom lies at a depth of 0.0 Å for F and 0.8 Å for Mg", "hse06_gap_eV": 9.63, "r2scan_rvv10_gap_without_spin_orbit_coupling_eV": 8.14, "spin_orbit_coupling_included": false, "bare_ionisation_energy_eV": 10.64, "bare_electron_affinity_eV": 1.01}, "film": {"formula": "GeS", "space_group": "Pnma", "lattice_lengths_A": [10.519, 3.602, 4.409], "face": "(100)", "cells_in_the_ending": 1, "outer_planes_before_relaxing": "GeS, GeS at 2.5 Å", "on_the_relaxed_bare_face": "each element's outermost atom lies at a depth of 0.0 Å for Ge and 0.3 Å for S", "note": "The lattice lengths are the unstrained crystal's, and the bare levels the strained film's.", "hse06_gap_eV": 1.69, "r2scan_rvv10_gap_without_spin_orbit_coupling_eV": 1.3, "spin_orbit_coupling_included": true, "bare_ionisation_energy_eV": 5.23, "bare_electron_affinity_eV": 3.54}, "fit": "3 cells of GeS(100) on 2 of MgF₂(101), with [001] along [010], in 50.4 Å² and 156 atoms; the film is strained by +4.0% and +1.7% in the plane and −1.4% along its normal", "values": {"valence_offset_eV": 5.41, "conduction_offset_eV": -2.54, "work_of_separation_J_per_m2": 0.28, "shortest_distance_across_A": 2.84, "interface_dipole_eV": 0.0, "alignment": "straddling (type I), with the lower conduction edge in GeS and the higher valence edge in GeS"}, "standard_errors": {}, "definitions": {"valence_offset_eV": "The film's valence edge less the substrate's.", "conduction_offset_eV": "The film's conduction edge less the substrate's.", "work_of_separation_J_per_m2": "The energy to part the interface into two relaxed slabs, with the film still strained.", "shortest_distance_across_A": "The shortest distance between an atom of the substrate and one of the film.", "interface_dipole_eV": "How far joining raises the film's levels against the substrate's, from where a common vacuum level puts them."}, "search": ["the learned potential PET-MAD, with D3's dispersion, relaxed 32 placings, and has a work of separation of 0.29 J/m² for this one", "MgF₂ ends, before relaxing and in one cell of its face, in F₂, Mg₂ at 0.8 Å, F₂ at 1.5 Å, F₂ at 2.5 Å", "GeS ends, before relaxing and in one cell of its face, in GeS, GeS at 2.5 Å"], "other_endings": [], "bonding": "shortest distance across 2.84 Å (Ge–F, the film's atom first); contacts within 1.17 times their covalent radii and 0.7 Å of both atoms' shortest: none", "structure": {"cell_A": [[4.586, 0.0, 0.0], [0.0, 10.99, 0.0], [0.0, 0.0, 60.48]], "symbols": "F F Mg Mg F F F F Mg Mg F F F F Mg Mg F F F F Mg Mg F F F F Mg Mg F F F F Mg Mg F F F F Mg Mg F F F F Mg Mg F F F F Mg Mg F F F F Mg Mg F F F F Mg Mg F F F F Mg Mg F F F F Mg Mg F F F F Mg Mg F F F F Mg Mg F F F F Mg Mg F F Ge S S Ge Ge S S Ge Ge S S Ge Ge S S Ge Ge S S Ge Ge S S Ge Ge S S Ge Ge S S Ge Ge S S Ge Ge S S Ge Ge S S Ge Ge S S Ge Ge S S Ge Ge S S Ge Ge S S Ge", "substrate_atoms": 96, "positions_from_the_learned_potential_A": [[1.38, 5.0, 7.54], [0.91, 2.26, 7.54], [0.13, 0.72, 8.33], [2.16, 3.47, 8.33], [3.19, 1.84, 8.99], [3.69, 4.58, 9.0], [1.39, 3.35, 10.12], [0.9, 0.6, 10.12], [4.57, 4.5, 10.83], [2.31, 1.75, 10.83], [3.19, 0.16, 11.59], [3.69, 2.9, 11.59], [1.39, 1.68, 12.6], [0.9, 4.43, 12.6], [0.0, 2.84, 13.37], [2.29, 0.09, 13.37], [3.2, 4.0, 14.13], [3.68, 1.25, 14.13], [1.39, 0.01, 15.13], [0.9, 2.76, 15.13], [0.0, 1.17, 15.89], [2.29, 3.92, 15.89], [3.2, 2.33, 16.66], [3.68, 5.08, 16.66], [1.39, 3.84, 17.66], [0.9, 1.1, 17.66], [0.0, 5.0, 18.42], [2.29, 2.25, 18.42], [3.2, 0.66, 19.18], [3.68, 3.41, 19.18], [1.39, 2.18, 20.18], [0.9, 4.92, 20.18], [0.0, 3.33, 20.95], [2.29, 0.59, 20.95], [3.19, 4.48, 21.72], [3.69, 1.74, 21.72], [1.4, 0.53, 22.74], [0.88, 3.28, 22.74], [0.01, 1.67, 23.48], [2.28, 4.42, 23.48], [3.18, 2.81, 24.21], [3.68, 0.07, 24.2], [1.42, 4.35, 25.33], [0.86, 1.6, 25.34], [4.46, 10.95, 25.99], [2.39, 2.7, 25.99], [3.15, 1.14, 26.75], [3.7, 3.89, 26.75], [1.38, 10.5, 7.54], [0.91, 7.75, 7.54], [0.13, 6.22, 8.33], [2.16, 8.97, 8.33], [3.19, 7.33, 8.99], [3.69, 10.08, 9.0], [1.39, 8.84, 10.12], [0.9, 6.09, 10.12], [4.57, 9.99, 10.83], [2.31, 7.24, 10.83], [3.19, 5.65, 11.59], [3.69, 8.4, 11.59], [1.39, 7.18, 12.6], [0.9, 9.92, 12.6], [0.0, 8.34, 13.37], [2.29, 5.59, 13.37], [3.2, 9.49, 14.13], [3.68, 6.75, 14.13], [1.39, 5.51, 15.13], [0.9, 8.26, 15.13], [0.0, 6.67, 15.89], [2.29, 9.42, 15.89], [3.2, 7.83, 16.66], [3.68, 10.57, 16.66], [1.39, 9.34, 17.66], [0.9, 6.59, 17.66], [0.0, 10.5, 18.42], [2.29, 7.75, 18.42], [3.2, 6.16, 19.18], [3.68, 8.91, 19.18], [1.39, 7.67, 20.18], [0.9, 10.42, 20.18], [0.0, 8.83, 20.95], [2.29, 6.08, 20.95], [3.19, 9.98, 21.72], [3.69, 7.23, 21.72], [1.41, 6.02, 22.74], [0.9, 8.77, 22.73], [0.02, 7.17, 23.48], [2.27, 9.92, 23.48], [3.2, 8.32, 24.2], [3.69, 5.57, 24.21], [1.4, 9.83, 25.34], [0.91, 7.08, 25.34], [4.48, 5.44, 25.98], [2.43, 8.2, 25.97], [3.24, 6.67, 26.77], [3.66, 9.42, 26.78], [0.1, 4.89, 52.94], [1.69, 3.06, 52.62], [4.0, 4.89, 50.64], [2.41, 3.06, 50.32], [1.25, 4.88, 47.69], [4.25, 3.05, 47.38], [1.96, 4.88, 45.36], [3.55, 3.04, 45.05], [0.19, 4.91, 42.5], [1.78, 3.08, 42.19], [4.07, 4.91, 40.18], [2.49, 3.08, 39.87], [1.25, 4.88, 37.32], [4.25, 3.05, 37.01], [1.96, 4.88, 34.99], [3.55, 3.04, 34.68], [0.13, 4.87, 32.04], [1.72, 3.04, 31.68], [3.99, 4.9, 29.73], [2.46, 3.04, 29.38], [0.1, 8.55, 52.94], [1.69, 6.72, 52.62], [4.0, 8.55, 50.64], [2.41, 6.72, 50.32], [1.25, 8.54, 47.69], [4.25, 6.72, 47.38], [1.96, 8.54, 45.36], [3.55, 6.71, 45.05], [0.19, 8.58, 42.5], [1.78, 6.74, 42.19], [4.07, 8.57, 40.18], [2.49, 6.75, 39.87], [1.25, 8.54, 37.32], [4.25, 6.72, 37.01], [1.96, 8.54, 34.99], [3.55, 6.71, 34.68], [0.13, 8.55, 32.08], [1.72, 6.7, 31.78], [4.0, 8.53, 29.78], [2.38, 6.73, 29.45], [0.1, 1.22, 52.94], [1.69, 10.38, 52.62], [4.0, 1.22, 50.64], [2.41, 10.38, 50.32], [1.25, 1.22, 47.69], [4.25, 10.38, 47.38], [1.96, 1.21, 45.36], [3.55, 10.37, 45.05], [0.19, 1.25, 42.5], [1.78, 10.41, 42.19], [4.07, 1.25, 40.18], [2.49, 10.41, 39.87], [1.25, 1.22, 37.32], [4.25, 10.38, 37.01], [1.96, 1.21, 34.99], [3.55, 10.37, 34.68], [0.13, 1.22, 32.03], [1.72, 10.39, 31.74], [4.02, 1.2, 29.72], [2.42, 10.35, 29.42]], "relaxed_positions_A": [[1.38, 5.0, 7.54], [0.91, 2.26, 7.54], [0.13, 0.72, 8.33], [2.16, 3.47, 8.33], [3.19, 1.84, 8.99], [3.69, 4.58, 9.0], [1.39, 3.35, 10.12], [0.9, 0.6, 10.12], [4.57, 4.5, 10.83], [2.31, 1.75, 10.83], [3.19, 0.16, 11.59], [3.69, 2.9, 11.59], [1.39, 1.68, 12.6], [0.9, 4.43, 12.6], [0.0, 2.84, 13.37], [2.29, 0.09, 13.37], [3.2, 4.0, 14.13], [3.68, 1.25, 14.13], [1.39, 0.01, 15.13], [0.9, 2.76, 15.13], [0.0, 1.17, 15.89], [2.29, 3.92, 15.89], [3.2, 2.33, 16.66], [3.68, 5.08, 16.66], [1.39, 3.84, 17.66], [0.9, 1.1, 17.66], [0.0, 5.0, 18.42], [2.29, 2.25, 18.42], [3.2, 0.66, 19.18], [3.68, 3.41, 19.18], [1.39, 2.18, 20.18], [0.9, 4.92, 20.18], [0.0, 3.33, 20.95], [2.29, 0.59, 20.95], [3.18, 4.48, 21.71], [3.7, 1.73, 21.71], [1.41, 0.53, 22.73], [0.88, 3.28, 22.73], [0.01, 1.67, 23.5], [2.28, 4.42, 23.5], [3.17, 2.8, 24.2], [3.71, 0.06, 24.2], [1.42, 4.35, 25.33], [0.87, 1.6, 25.33], [4.48, 10.95, 26.0], [2.39, 2.69, 26.0], [3.15, 1.12, 26.73], [3.71, 3.87, 26.73], [1.38, 10.5, 7.54], [0.91, 7.75, 7.54], [0.13, 6.22, 8.33], [2.16, 8.97, 8.33], [3.19, 7.33, 8.99], [3.69, 10.08, 9.0], [1.39, 8.84, 10.12], [0.9, 6.09, 10.12], [4.57, 9.99, 10.83], [2.31, 7.24, 10.83], [3.19, 5.65, 11.59], [3.69, 8.4, 11.59], [1.39, 7.18, 12.6], [0.9, 9.92, 12.6], [0.0, 8.34, 13.37], [2.29, 5.59, 13.37], [3.2, 9.49, 14.13], [3.68, 6.75, 14.13], [1.39, 5.51, 15.13], [0.9, 8.26, 15.13], [0.0, 6.67, 15.89], [2.29, 9.42, 15.89], [3.2, 7.83, 16.66], [3.68, 10.57, 16.66], [1.39, 9.34, 17.66], [0.9, 6.59, 17.66], [0.0, 10.5, 18.42], [2.29, 7.75, 18.42], [3.2, 6.16, 19.18], [3.68, 8.91, 19.18], [1.39, 7.67, 20.18], [0.9, 10.42, 20.18], [0.0, 8.83, 20.95], [2.29, 6.08, 20.95], [3.18, 9.97, 21.71], [3.7, 7.23, 21.71], [1.41, 6.02, 22.73], [0.89, 8.77, 22.73], [0.03, 7.17, 23.5], [2.28, 9.92, 23.5], [3.19, 8.31, 24.2], [3.71, 5.56, 24.21], [1.4, 9.83, 25.32], [0.91, 7.08, 25.33], [4.5, 5.43, 26.0], [2.42, 8.19, 25.99], [3.24, 6.66, 26.76], [3.68, 9.4, 26.76], [0.0, 4.88, 52.88], [1.59, 3.05, 52.56], [3.9, 4.88, 50.57], [2.32, 3.05, 50.26], [1.16, 4.88, 47.63], [4.15, 3.05, 47.32], [1.86, 4.88, 45.3], [3.45, 3.04, 44.99], [0.1, 4.91, 42.44], [1.69, 3.08, 42.13], [3.98, 4.91, 40.12], [2.39, 3.08, 39.8], [1.16, 4.88, 37.26], [4.15, 3.05, 36.95], [1.86, 4.88, 34.93], [3.45, 3.04, 34.62], [0.1, 4.87, 32.03], [1.7, 3.04, 31.67], [3.97, 4.9, 29.71], [2.44, 3.05, 29.38], [0.0, 8.55, 52.88], [1.59, 6.72, 52.56], [3.9, 8.55, 50.57], [2.32, 6.72, 50.26], [1.16, 8.54, 47.63], [4.15, 6.71, 47.32], [1.86, 8.54, 45.3], [3.45, 6.71, 44.99], [0.1, 8.57, 42.44], [1.69, 6.74, 42.13], [3.98, 8.57, 40.12], [2.39, 6.74, 39.8], [1.16, 8.54, 37.26], [4.15, 6.71, 36.95], [1.86, 8.54, 34.93], [3.45, 6.71, 34.62], [0.1, 8.54, 32.07], [1.69, 6.7, 31.77], [3.97, 8.53, 29.76], [2.36, 6.72, 29.46], [0.0, 1.22, 52.88], [1.59, 10.38, 52.56], [3.9, 1.22, 50.57], [2.32, 10.38, 50.26], [1.16, 1.22, 47.63], [4.15, 10.38, 47.32], [1.86, 1.21, 45.3], [3.45, 10.37, 44.99], [0.1, 1.25, 42.44], [1.69, 10.4, 42.13], [3.98, 1.25, 40.12], [2.39, 10.41, 39.8], [1.16, 1.22, 37.26], [4.15, 10.38, 36.95], [1.86, 1.21, 34.93], [3.45, 10.37, 34.62], [0.11, 1.21, 32.02], [1.69, 10.37, 31.72], [3.99, 1.2, 29.7], [2.4, 10.35, 29.41]], "largest_force_eV_per_A": 0.042}, "run_times": ["structure search with the learned potential PET-MAD and D3 (156 atoms): 457 s on 16 vCPUs (AMD EPYC).", "r²SCAN+rVV10 potentials and edges of a bulk crystal in our DFT code, 2 runs (6 to 8 atoms): 3 to 6 s each on 16 vCPUs (AMD EPYC, Intel Xeon).", "HSE06 band edges of a bulk crystal in our DFT code, 2 runs (6 to 8 atoms): 5 to 6 s each on 16 vCPUs (AMD EPYC, Intel Xeon).", "r²SCAN+rVV10 relaxation of a slab in our DFT code, 3 runs (60 to 156 atoms): 103 to 892 s each on 16 vCPUs (Intel Xeon).", "r²SCAN+rVV10 single point of a slab in our DFT code, 3 runs (60 to 156 atoms): 57 to 361 s each on 16 vCPUs (Intel Xeon)."]}